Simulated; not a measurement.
{"material": "amorphous Al₅₄Mg₂₈Ti₁₀Si₈ oxide", "family": "silicate, aluminate and oxynitride glasses", "design": {"Al": 54, "Mg": 28, "Sr": 0, "La": 0, "Y": 0, "Sc": 0, "Ta": 0, "Ti": 10, "nitrogen": 0}, "nominal_atomic_percent": {"Al": 22.04, "Mg": 11.43, "Ti": 4.08, "Si": 3.27, "O": 59.18}, "method": "One small cell of this glass, which a learned potential quenched from the melt. r²SCAN in the DFT code relaxed the atoms without spin, in a cell whose volume the potential had set, and HSE06 was run on the result. A gap lies between a cell's highest filled and lowest empty levels at Γ, so tail and defect states count. The formation energy is from the elements' crystals and O₂ and N₂ molecules, with no correction. The quench is many orders of magnitude faster than any real melt's, and the glass has no hydrogen or pores, so a deposited film may be denser or lighter. This composition may crystallise or unmix when it is really melted.", "check_against_measurements": "None of these values has been checked against measurements.", "atoms_in_the_cell": {"Al": 18, "Mg": 9, "O": 48, "Si": 2, "Ti": 4}, "shows_crystalline_order": false, "formation_energy_ev_per_atom": -3.053, "r2scan_gap_ev": 3.288, "hse06_gap_ev": 4.623, "relaxation": {"converged": true, "steps": 8, "energy_change_ev": -0.139, "largest_force_left_ev_per_angstrom": 0.033}, "structure_from_the_learned_potential": {"cubic_cell_side_angstrom": 9.866, "positions_angstrom": {"Al": [[8.829, 4.827, 7.928], [0.857, 8.937, 4.285], [0.937, 6.34, 2.762], [7.4, 3.364, 5.034], [9.612, 7.646, 6.919], [4.685, 8.962, 9.504], [1.592, 5.331, 6.065], [5.468, 5.524, 3.127], [0.01, 1.572, 8.104], [6.099, 4.627, 7.654], [2.778, 3.85, 4.025], [5.456, 8.5, 2.795], [0.221, 7.106, 0.035], [2.662, 8.472, 1.807], [8.206, 7.228, 2.416], [3.68, 7.671, 4.859], [6.263, 6.443, 0.043], [0.729, 3.976, 0.007]], "Mg": [[6.079, 7.912, 6.899], [2.572, 1.299, 9.856], [2.864, 1.154, 3.138], [7.755, 0.466, 3.602], [2.493, 9.666, 6.879], [5.665, 2.561, 2.84], [3.435, 4.481, 0.943], [8.181, 8.798, 8.994], [2.888, 2.998, 7.557]], "O": [[5.272, 6.068, 7.033], [0.229, 8.151, 8.536], [4.997, 7.1, 3.837], [4.979, 3.364, 8.247], [6.459, 6.294, 1.813], [7.174, 8.57, 3.015], [1.694, 1.114, 8.141], [6.43, 4.229, 3.833], [1.341, 4.747, 1.622], [9.648, 0.488, 3.913], [9.03, 3.176, 4.313], [8.874, 0.829, 9.478], [9.673, 3.293, 8.401], [3.973, 1.426, 6.681], [9.479, 1.479, 6.418], [4.614, 8.895, 5.803], [2.325, 3.206, 9.674], [0.928, 8.456, 5.96], [4.661, 0.888, 9.432], [6.984, 2.454, 9.491], [1.543, 7.255, 1.232], [1.45, 5.285, 4.133], [2.482, 8.157, 3.574], [7.949, 8.164, 7.002], [9.319, 3.001, 1.124], [8.541, 7.619, 0.729], [6.194, 8.13, 9.12], [2.403, 5.081, 7.804], [9.047, 5.547, 2.626], [4.768, 0.173, 3.378], [3.866, 4.808, 2.899], [2.918, 6.596, 5.986], [7.464, 4.088, 6.651], [2.283, 0.257, 1.535], [3.505, 8.275, 8.363], [2.048, 0.576, 4.882], [4.391, 8.381, 1.313], [4.525, 5.882, 9.595], [6.61, 1.707, 4.873], [7.222, 5.374, 8.819], [4.043, 2.469, 4.092], [7.357, 1.521, 1.991], [4.855, 3.004, 1.078], [9.849, 5.491, 9.333], [2.042, 3.552, 5.749], [9.79, 5.827, 6.676], [1.531, 2.725, 3.261], [9.786, 7.725, 3.342]], "Si": [[8.143, 1.917, 0.64], [5.358, 2.398, 9.533]], "Ti": [[3.631, 6.396, 7.937], [4.819, 1.002, 5.206], [0.578, 1.822, 4.962], [0.029, 3.9, 2.776]]}}, "structure_relaxed_by_dft": {"cubic_cell_side_angstrom": 9.866, "positions_angstrom": {"Al": [[8.847, 4.841, 7.934], [0.87, 8.903, 4.273], [0.949, 6.325, 2.754], [7.395, 3.352, 5.038], [9.602, 7.656, 6.899], [4.695, 8.961, 9.516], [1.602, 5.377, 6.076], [5.464, 5.518, 3.139], [0.014, 1.582, 8.062], [6.111, 4.623, 7.67], [2.773, 3.87, 4.075], [5.445, 8.503, 2.803], [0.223, 7.116, 0.025], [2.657, 8.469, 1.8], [8.204, 7.221, 2.403], [3.671, 7.662, 4.856], [6.274, 6.439, 0.057], [0.752, 3.984, 9.859]], "Mg": [[6.078, 7.893, 6.85], [2.534, 1.27, 9.83], [2.883, 1.169, 3.12], [7.72, 0.455, 3.594], [2.507, 9.624, 6.888], [5.677, 2.52, 2.855], [3.439, 4.46, 0.966], [8.18, 8.793, 8.968], [2.913, 3.025, 7.575]], "O": [[5.276, 6.053, 7.044], [0.215, 8.146, 8.521], [5.012, 7.099, 3.859], [4.965, 3.383, 8.283], [6.469, 6.278, 1.827], [7.167, 8.552, 3.019], [1.689, 1.099, 8.109], [6.406, 4.218, 3.855], [1.36, 4.724, 1.629], [9.616, 0.418, 3.885], [8.999, 3.137, 4.266], [8.883, 0.841, 9.447], [9.717, 3.307, 8.37], [3.994, 1.473, 6.67], [9.476, 1.471, 6.382], [4.541, 8.912, 5.807], [2.341, 3.19, 9.671], [0.94, 8.444, 5.948], [4.666, 0.893, 9.442], [6.984, 2.466, 9.489], [1.542, 7.242, 1.226], [1.425, 5.301, 4.142], [2.475, 8.128, 3.564], [7.944, 8.207, 6.975], [9.337, 2.994, 1.096], [8.544, 7.625, 0.721], [6.201, 8.132, 9.126], [2.378, 5.193, 7.917], [9.034, 5.525, 2.605], [4.772, 0.181, 3.353], [3.855, 4.822, 2.923], [2.931, 6.607, 6.007], [7.465, 4.078, 6.654], [2.269, 0.252, 1.534], [3.479, 8.31, 8.401], [2.035, 0.577, 4.853], [4.389, 8.362, 1.32], [4.545, 5.881, 9.621], [6.601, 1.705, 4.853], [7.238, 5.387, 8.816], [4.041, 2.471, 4.099], [7.368, 1.496, 1.969], [4.86, 2.992, 1.104], [9.838, 5.489, 9.362], [2.191, 3.675, 5.814], [9.79, 5.843, 6.685], [1.518, 2.739, 3.334], [9.781, 7.701, 3.328]], "Si": [[8.153, 1.911, 0.623], [5.361, 2.406, 9.552]], "Ti": [[3.649, 6.413, 7.981], [4.785, 1.042, 5.198], [0.527, 1.741, 4.878], [0.005, 3.898, 2.758]]}}, "run_times": ["a learned potential's quench at 7 K/ps in LAMMPS, 4 melts to a run, 4 runs (399 to 400 atoms): 3,070 to 3,106 s each on 4 vCPUs (AMD EPYC).", "a learned potential's quench of 6 small cells in LAMMPS (81 atoms): 233 s on 4 vCPUs (AMD EPYC).", "r²SCAN relaxation, 6 runs (81 to 83 atoms): 24 to 71 s each on 16 vCPUs (AMD EPYC, Intel Xeon).", "r²SCAN single point, 6 runs (81 to 83 atoms): 6 to 14 s each on 16 vCPUs (AMD EPYC, Intel Xeon).", "HSE06 single point, 6 runs (81 to 83 atoms): 12 to 31 s each on 16 vCPUs (AMD EPYC, Intel Xeon)."]}